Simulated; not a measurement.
{"series": "Single impacts of Ar on α-cristobalite SiO₂(101) with 4.9 single silanols per nm², after adding 2.5 HCl per nm², along the normal, aimed at a point 0.1 Å from the highest Si atom", "what_changes": "the impact's energy", "about": "These values are gathered from the members' own records, and the series may have further members that aren't given here. A pair of members is compared in the methods that have both. The methods disagree on it if two put it in opposite orders, each by more than any stated margin, and it's otherwise too close to tell if one is within that margin. Signs are counted likewise. A percentage is null where the mean size is within the margin. Agreement between methods doesn't show that they're right.", "quantities": [{"quantity": "the share of its energy that the projectile takes away, in %", "methods_and_checks": ["Each value is from one trajectory of a neutral atom into a slab at rest, by Born–Oppenheimer dynamics in VASP in the functional that is named. It hasn't been checked against measurements. The periodic cells are small, which can change what leaves and the damage. Such cells were tested against much larger ones with Ar, on a learned potential. Where either cell lost an atom off its top, both lost as many in about 70%. The counts of broken bonds differed by 28% of their mean. Bonds are judged by distance."], "members": [{"member": "25 eV", "note": "In r²SCAN: The Ar is reflected, and keeps 1.80 eV (7.2% of its energy). Nothing else leaves within 536 fs. Once relaxed, atoms of the slab that have moved by over 1 Å: 1 Cl, 1 O and 6 H (the deepest began 0.1 Å beneath the host's top). The furthest move is 2.89 Å. Bonds between its remaining atoms that are broken: none. New ones: none. Its own record lists a doubt.", "r²SCAN": 7.2}, {"member": "50 eV", "note": "In r²SCAN: The Ar is reflected, and keeps 2.32 eV (4.6% of its energy). Nothing else leaves within 327 fs. The impact reaches the slab's back, so the slab wasn't relaxed. Its own record lists a doubt.", "r²SCAN": 4.6}]}, {"quantity": "the projectile's greatest depth beneath the host's highest atom, in Å", "methods_and_checks": ["Each value is from one trajectory of a neutral atom into a slab at rest, by Born–Oppenheimer dynamics in VASP in the functional that is named. It hasn't been checked against measurements."], "members": [{"member": "25 eV", "note": "Its own record lists a doubt.", "r²SCAN": 0.3}, {"member": "50 eV", "note": "Its own record lists a doubt.", "r²SCAN": 0.61}]}, {"quantity": "the greatest kinetic energy of any of the slab's atoms, in eV", "methods_and_checks": ["Each value is from one trajectory of a neutral atom into a slab at rest, by Born–Oppenheimer dynamics in VASP in the functional that is named. It hasn't been checked against measurements."], "members": [{"member": "25 eV", "note": "Its own record lists a doubt.", "r²SCAN": 9.93}, {"member": "50 eV", "note": "Its own record lists a doubt.", "r²SCAN": 17.99}]}, {"quantity": "the potential energy at the step with the greatest force on the projectile, in eV", "methods_and_checks": ["Single points in VASP on structures from one r²SCAN trajectory for each member, counted from the slab at rest and the projectile far away. All the methods share those structures, and what an impact leaves is partly chance, so their agreement doesn't make a jump between members a trend. No such energy has been checked against a measurement."], "members": [{"member": "25 eV", "note": "Its own record lists a doubt.", "r²SCAN": 7.08, "r²SCAN+rVV10": 6.96, "PBEsol": 6.7, "RPBE": 7.48, "HSE06": 7.07}, {"member": "50 eV", "note": "Its own record lists a doubt.", "r²SCAN": 12.18, "r²SCAN+rVV10": 12.04, "PBEsol": 11.5, "RPBE": 12.47}], "agreement": {"margin": 0.2, "all methods": {"on_each_member's_sign": {"agree": 2, "disagree": 0}, "on_each_pair's_order": {"agree": 1, "disagree": 0}}, "r²SCAN+rVV10 against r²SCAN": {"on_each_member's_sign": {"agree": 2, "disagree": 0}, "on_each_pair's_order": {"agree": 1, "disagree": 0}, "mean_difference": -0.13, "mean_absolute_difference_as_percent_of_the_mean_size": 1.3, "mean_absolute_difference_in_changes_between_members_as_percent_of_their_mean_size": 0.4}, "PBEsol against r²SCAN": {"on_each_member's_sign": {"agree": 2, "disagree": 0}, "on_each_pair's_order": {"agree": 1, "disagree": 0}, "mean_difference": -0.53, "mean_absolute_difference_as_percent_of_the_mean_size": 5.5, "mean_absolute_difference_in_changes_between_members_as_percent_of_their_mean_size": 5.9}, "RPBE against r²SCAN": {"on_each_member's_sign": {"agree": 2, "disagree": 0}, "on_each_pair's_order": {"agree": 1, "disagree": 0}, "mean_difference": 0.345, "mean_absolute_difference_as_percent_of_the_mean_size": 3.6, "mean_absolute_difference_in_changes_between_members_as_percent_of_their_mean_size": 2.2}}}]}